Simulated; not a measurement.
{"material": "Cmcm BaPdS₂(010) on P2₁/c SrNb₂O₆(101)", "family": "junctions of semiconductors and insulators", "design": {"substrate": "SrNb2O6", "film": "BaPdS2", "fit": 1}, "method": "One abrupt interface between two stoichiometric slabs in vacuum, at 0 K, with the film strained to the substrate. Indices are on the axes of each space group's standard setting. Each crystal was relaxed beforehand in r²SCAN+rVV10 in VASP. The learned potential PET-MAD ranked its faces and endings, and with D3 chose the arrangement, and but for magnetic metals and some other magnets set the film's thinning and inner displacements and each slab's far face, which DFT holds as they are. r²SCAN+rVV10 in our DFT code (PAW, 480 eV, dipole correction) relaxed up to 6 Å on each side of the interface, and the same atoms of each slab alone, for up to three pairs of endings. The values are those of the pair with the highest work of separation less the cost of its two cuts, which is the potential's less what the bare slabs gain in DFT. Band edges are those of the unstrained bulk crystals in HSE06, plus any spin–orbit shift from r²SCAN in VASP, lined up by the atoms' potentials in each slab's middle, and followed to the interface along any field there.", "check_against_measurements": {"summary": "The valence offsets were compared with published measurements on 103 pairs, whatever face was measured, and the conduction offsets on 40, many of them derived from measured gaps. They were 0.91 and 0.93 eV off (root mean square). Half of the valence offsets were within 0.38 eV, but 19 missed by over 1 eV, and the worst by 3.9 eV. Sorted afterwards, those with a face that is said to be made neutral by a partly filled plane, or with a warning of a field, did no better than predicting no change, and those with a gap of over 6 eV were about 1.2 eV off. The work and the dipole are unchecked. About a fifth of the library was added after this comparison: most of its magnets, ordered alloys and semimetals, every crystal of over 24 atoms, and those with Pr, Nd or a noble gas.", "properties": {"valence offset": {"bar": "missed, with a mean error in a change of 0.92 eV, against a bar of 0.35 and 1.76 for predicting no change", "least_change_taken_as_resolved": "0.95 eV"}, "conduction offset": {"bar": "missed, with a mean error in a change of 0.70 eV, against a bar of 0.35 and 1.42 for predicting no change", "least_change_taken_as_resolved": "0.95 eV"}}}, "warnings": ["Only those faces of SrNb₂O₆ that have small cells were tried, so it may have one of lower energy.", "Nothing tests how far the two crystals would react in time, or whether this interface could be grown. Other faces, endings or oxygen contents can give very different values."], "caution": "Some of these results are doubtful; see the notes after them.", "substrate": {"formula": "SrNb2O6", "space_group": "P2_1/c", "lattice_lengths_A": [7.688, 5.586, 11.003], "face": "(101)", "cells_in_the_ending": 1, "outer_planes_before_relaxing": "O, O₂ at 0.6 Å, Nb₂O₂ at 1.0 Å, SrO at 1.5 Å (the cut goes through a plane of O₂, and leaves it partly filled, with O)", "on_the_relaxed_bare_face": "each element's outermost atom lies at a depth of 0.0 Å for O, 1.4 Å for Sr and 1.5 Å for Nb", "hse06_gap_eV": 4.51, "r2scan_rvv10_gap_without_spin_orbit_coupling_eV": 3.51, "spin_orbit_coupling_included": true, "bare_ionisation_energy_eV": 8.46, "bare_electron_affinity_eV": 3.95}, "film": {"formula": "BaPdS2", "space_group": "Cmcm", "lattice_lengths_A": [6.777, 10.667, 5.605], "face": "(010)", "cells_in_the_ending": 1, "outer_planes_before_relaxing": "Ba, S₂ at 0.6 Å, Pd₂ at 1.6 Å, S₂ at 2.6 Å", "on_the_relaxed_bare_face": "each element's outermost atom lies at a depth of 0.0 Å for Ba, 0.4 Å for S and 1.4 Å for Pd", "note": "The lattice lengths are the unstrained crystal's, and the bare levels the strained film's.", "hse06_gap_eV": 1.2, "r2scan_rvv10_gap_without_spin_orbit_coupling_eV": 0.33, "spin_orbit_coupling_included": true, "bare_ionisation_energy_eV": 4.12, "bare_electron_affinity_eV": 2.92}, "fit": "2 cells of BaPdS₂(010) on 1 of SrNb₂O₆(101), with [001] along [010], in 75.2 Å² and 188 atoms; the film is strained by −0.3% and −0.7% in the plane and +0.4% along its normal", "values": {"valence_offset_eV": 3.03, "conduction_offset_eV": -0.28, "work_of_separation_J_per_m2": 0.78, "shortest_distance_across_A": 2.63, "interface_dipole_eV": -1.31, "alignment": "straddling (type I), with the lower conduction edge in BaPdS₂ and the higher valence edge in BaPdS₂"}, "standard_errors": {}, "definitions": {"valence_offset_eV": "The film's valence edge less the substrate's.", "conduction_offset_eV": "The film's conduction edge less the substrate's.", "work_of_separation_J_per_m2": "The energy to part the interface into two relaxed slabs, with the film still strained.", "shortest_distance_across_A": "The shortest distance between an atom of the substrate and one of the film.", "interface_dipole_eV": "How far joining raises the film's levels against the substrate's, from where a common vacuum level puts them."}, "search": ["the learned potential PET-MAD, with D3's dispersion, relaxed 32 placings, and has a work of separation of 0.80 J/m² for this one", "SrNb₂O₆ ends, before relaxing and in one cell of its face, in O, O₂ at 0.6 Å, Nb₂O₂ at 1.0 Å, SrO at 1.5 Å (the cut goes through a plane of O₂, and leaves it partly filled, with O)", "BaPdS₂ ends, before relaxing and in one cell of its face, in Ba, S₂ at 0.6 Å, Pd₂ at 1.6 Å, S₂ at 2.6 Å"], "other_endings": [], "bonding": "shortest distance across 2.63 Å (Ba–O, the film's atom first); contacts within 1.17 times their covalent radii and 0.7 Å of both atoms' shortest: Ba–O 9.3 per nm² at 2.63–3.20 Å, S–Nb 1.3 per nm² at 2.69 Å, S–Sr 2.7 per nm² at 3.08–3.38 Å, Pd–Sr 1.3 per nm² at 3.77 Å", "structure": {"cell_A": [[5.586, 0.0, 0.0], [0.0, 13.462, 0.0], [0.0, 0.0, 60.48]], "symbols": "O O O O Nb O Nb Sr O O Sr Nb O Nb O O O O O O O O Nb O Nb Sr O O Sr Nb O Nb O O O O O O O O Nb O Nb Sr O O Sr Nb O Nb O O O O O O O O Nb O Nb Sr O O Sr Nb O Nb O O O O O O O O Nb O Nb Sr O O Sr Nb O Nb O O O O O O O O Nb O Nb Sr O O Sr Nb O Nb O O O O Ba S S Pd Pd S S Ba Ba S S Pd Pd S S Ba Ba S S Pd Pd S S Ba Ba S S Pd Pd S S Ba Ba S S Pd Pd S S Ba Ba S S Pd Pd S S Ba Ba S S Pd Pd S S Ba Ba S S Pd Pd S S Ba Ba S S Pd Pd S S Ba Ba S S Pd Pd S S Ba", "substrate_atoms": 108, "positions_from_the_learned_potential_A": [[3.03, 0.46, 7.89], [4.66, 6.92, 8.31], [0.66, 4.1, 8.73], [3.69, 10.93, 8.83], [2.61, 1.32, 9.33], [1.75, 8.81, 8.92], [0.17, 7.81, 9.4], [2.81, 5.28, 9.31], [3.66, 2.92, 9.39], [0.7, 1.45, 9.58], [5.27, 12.52, 9.82], [2.9, 9.95, 10.06], [4.67, 8.91, 10.4], [5.56, 3.25, 10.13], [0.96, 6.52, 10.46], [3.14, 0.13, 10.65], [1.52, 11.08, 10.76], [4.48, 4.79, 11.06], [1.3, 3.92, 11.33], [3.95, 11.17, 11.56], [2.47, 8.63, 11.84], [4.81, 2.1, 11.94], [0.23, 5.6, 12.24], [0.78, 13.23, 12.16], [2.58, 12.29, 12.26], [0.18, 9.73, 12.59], [4.84, 7.16, 12.68], [2.07, 6.02, 12.87], [3.04, 3.6, 13.04], [5.39, 0.97, 13.27], [3.58, 13.45, 13.36], [2.94, 7.65, 13.34], [2.0, 11.12, 13.6], [5.4, 4.56, 13.71], [1.23, 2.04, 13.97], [4.02, 9.25, 14.3], [1.57, 8.47, 14.4], [4.36, 2.21, 14.73], [0.18, 13.16, 14.99], [3.59, 6.59, 15.1], [2.64, 10.11, 15.33], [2.01, 4.27, 15.36], [0.19, 3.32, 15.39], [2.6, 0.67, 15.68], [3.55, 11.69, 15.86], [0.76, 10.55, 15.98], [5.39, 8.1, 16.16], [2.99, 5.45, 16.45], [4.8, 4.5, 16.48], [5.43, 12.12, 16.51], [0.8, 2.18, 16.75], [2.98, 9.07, 16.85], [1.57, 6.56, 17.12], [4.36, 0.3, 17.44], [1.22, 12.99, 17.54], [4.02, 6.73, 17.87], [2.61, 4.22, 18.13], [4.79, 11.11, 18.24], [0.15, 1.17, 18.47], [0.78, 8.79, 18.5], [2.6, 7.84, 18.53], [0.2, 5.19, 18.82], [4.83, 2.74, 19.0], [2.04, 1.6, 19.13], [2.99, 12.62, 19.3], [5.39, 9.97, 19.59], [3.58, 9.02, 19.63], [2.95, 3.18, 19.65], [2.0, 6.7, 19.89], [5.4, 0.13, 20.0], [1.23, 11.08, 20.26], [4.02, 4.82, 20.58], [1.57, 4.04, 20.69], [4.36, 11.25, 21.01], [0.19, 8.77, 21.3], [3.56, 2.12, 21.38], [2.64, 5.69, 21.6], [2.04, 13.25, 21.65], [0.21, 12.32, 21.68], [2.58, 9.69, 21.96], [3.55, 7.27, 22.09], [0.74, 6.15, 22.27], [5.38, 3.51, 22.28], [3.03, 0.96, 22.72], [4.84, 0.06, 22.8], [5.41, 7.72, 22.77], [0.83, 11.23, 23.08], [3.05, 4.67, 23.14], [1.57, 2.06, 23.37], [4.32, 9.39, 23.73], [1.21, 8.53, 23.84], [3.99, 2.22, 24.2], [2.67, 13.26, 24.49], [4.55, 6.89, 24.56], [0.09, 10.12, 24.76], [0.68, 4.38, 24.39], [2.53, 3.34, 24.71], [0.24, 0.7, 25.18], [4.89, 11.72, 25.57], [2.17, 10.54, 25.66], [2.59, 7.97, 25.95], [5.21, 5.44, 25.46], [3.64, 4.43, 25.94], [2.92, 12.2, 25.98], [1.64, 2.53, 26.07], [0.07, 9.07, 26.23], [0.86, 6.01, 26.65], [1.53, 12.9, 26.91], [3.8, 4.04, 52.59], [1.01, 5.8, 52.25], [1.01, 2.28, 52.25], [5.2, 7.4, 51.19], [2.41, 7.4, 51.2], [3.81, 2.29, 50.12], [3.8, 5.79, 50.12], [1.02, 4.03, 49.53], [3.81, 7.4, 47.42], [1.01, 2.4, 46.83], [1.01, 5.66, 46.82], [5.2, 4.03, 45.8], [2.41, 4.03, 45.8], [3.81, 5.65, 44.78], [3.8, 2.41, 44.77], [1.01, 7.4, 44.18], [3.81, 4.03, 42.07], [1.01, 5.77, 41.47], [1.01, 2.29, 41.47], [5.2, 7.39, 40.45], [2.41, 7.39, 40.45], [3.81, 2.29, 39.43], [3.8, 5.77, 39.42], [1.01, 4.03, 38.82], [3.81, 7.4, 36.72], [1.01, 2.4, 36.12], [1.01, 5.66, 36.11], [5.2, 4.03, 35.09], [2.41, 4.03, 35.09], [3.81, 5.65, 34.07], [3.8, 2.41, 34.07], [1.01, 7.4, 33.47], [3.91, 4.06, 31.33], [0.84, 5.84, 30.76], [1.19, 2.27, 30.83], [5.02, 7.51, 29.78], [2.21, 7.48, 29.77], [4.06, 2.3, 28.66], [3.68, 6.02, 28.65], [1.41, 3.93, 28.25], [3.8, 10.77, 52.59], [1.01, 12.53, 52.25], [1.01, 9.01, 52.25], [5.2, 0.67, 51.19], [2.41, 0.67, 51.2], [3.81, 9.02, 50.12], [3.8, 12.52, 50.12], [1.02, 10.76, 49.53], [3.81, 0.66, 47.42], [1.01, 9.13, 46.83], [1.01, 12.39, 46.82], [5.2, 10.76, 45.8], [2.41, 10.76, 45.8], [3.81, 12.38, 44.78], [3.8, 9.14, 44.77], [1.01, 0.66, 44.18], [3.81, 10.76, 42.07], [1.01, 12.5, 41.47], [1.01, 9.02, 41.47], [5.2, 0.66, 40.45], [2.41, 0.66, 40.45], [3.81, 9.02, 39.43], [3.8, 12.5, 39.42], [1.01, 10.76, 38.82], [3.81, 0.66, 36.72], [1.01, 9.13, 36.12], [1.01, 12.39, 36.11], [5.2, 10.76, 35.09], [2.41, 10.76, 35.09], [3.81, 12.38, 34.07], [3.8, 9.14, 34.07], [1.01, 0.66, 33.47], [3.72, 10.8, 31.36], [1.17, 12.55, 30.74], [0.84, 9.08, 30.9], [5.41, 0.71, 29.67], [2.6, 0.72, 29.71], [3.54, 9.09, 28.73], [3.93, 12.64, 28.53], [0.69, 10.7, 28.22]], "relaxed_positions_A": [[3.03, 0.46, 7.89], [4.66, 6.92, 8.31], [0.66, 4.1, 8.73], [3.69, 10.93, 8.83], [2.61, 1.32, 9.33], [1.75, 8.81, 8.92], [0.17, 7.81, 9.4], [2.81, 5.28, 9.31], [3.66, 2.92, 9.39], [0.7, 1.45, 9.58], [5.27, 12.52, 9.82], [2.9, 9.95, 10.06], [4.67, 8.91, 10.4], [5.56, 3.25, 10.13], [0.96, 6.52, 10.46], [3.14, 0.13, 10.65], [1.52, 11.08, 10.76], [4.48, 4.79, 11.06], [1.3, 3.92, 11.33], [3.95, 11.17, 11.56], [2.47, 8.63, 11.84], [4.81, 2.1, 11.94], [0.23, 5.6, 12.24], [0.78, 13.23, 12.16], [2.58, 12.29, 12.26], [0.18, 9.73, 12.59], [4.84, 7.16, 12.68], [2.07, 6.02, 12.87], [3.04, 3.6, 13.04], [5.39, 0.97, 13.27], [3.58, 13.45, 13.36], [2.94, 7.65, 13.34], [2.0, 11.12, 13.6], [5.4, 4.56, 13.71], [1.23, 2.04, 13.97], [4.02, 9.25, 14.3], [1.57, 8.47, 14.4], [4.36, 2.21, 14.73], [0.18, 13.16, 14.99], [3.59, 6.59, 15.1], [2.64, 10.11, 15.33], [2.01, 4.27, 15.36], [0.19, 3.32, 15.39], [2.6, 0.67, 15.68], [3.55, 11.69, 15.86], [0.76, 10.55, 15.98], [5.39, 8.1, 16.16], [2.99, 5.45, 16.45], [4.8, 4.5, 16.48], [5.43, 12.12, 16.51], [0.8, 2.18, 16.75], [2.98, 9.07, 16.85], [1.57, 6.56, 17.12], [4.36, 0.3, 17.44], [1.22, 12.99, 17.54], [4.02, 6.73, 17.87], [2.61, 4.22, 18.13], [4.79, 11.11, 18.24], [0.15, 1.17, 18.47], [0.78, 8.79, 18.5], [2.6, 7.84, 18.53], [0.2, 5.19, 18.82], [4.83, 2.74, 19.0], [2.04, 1.6, 19.13], [2.99, 12.62, 19.3], [5.39, 9.97, 19.59], [3.58, 9.02, 19.63], [2.95, 3.18, 19.65], [2.0, 6.7, 19.89], [5.4, 0.13, 20.0], [1.23, 11.08, 20.26], [4.02, 4.82, 20.58], [1.57, 4.04, 20.69], [4.36, 11.25, 21.01], [0.2, 8.76, 21.27], [3.57, 2.12, 21.37], [2.64, 5.7, 21.62], [2.04, 13.25, 21.66], [0.21, 12.31, 21.7], [2.6, 9.7, 21.99], [3.55, 7.27, 22.08], [0.74, 6.14, 22.28], [5.37, 3.55, 22.32], [3.02, 0.98, 22.74], [4.84, 0.06, 22.78], [5.42, 7.73, 22.78], [0.84, 11.23, 23.08], [3.03, 4.67, 23.15], [1.55, 2.06, 23.36], [4.37, 9.37, 23.7], [1.24, 8.51, 23.83], [3.98, 2.25, 24.17], [2.71, 13.29, 24.5], [4.58, 6.88, 24.54], [0.12, 10.12, 24.79], [0.67, 4.37, 24.47], [2.51, 3.35, 24.74], [0.2, 0.71, 25.2], [4.87, 11.68, 25.54], [2.14, 10.54, 25.61], [2.57, 7.97, 26.04], [5.19, 5.45, 25.51], [3.58, 4.45, 25.94], [2.89, 12.21, 25.99], [1.65, 2.48, 26.07], [0.07, 9.04, 26.23], [0.83, 6.04, 26.69], [1.48, 12.87, 26.88], [3.79, 4.04, 52.59], [1.0, 5.8, 52.25], [1.0, 2.28, 52.25], [5.2, 7.41, 51.19], [2.4, 7.41, 51.19], [3.8, 2.29, 50.12], [3.8, 5.79, 50.12], [1.01, 4.04, 49.53], [3.8, 7.4, 47.42], [1.0, 2.41, 46.82], [1.0, 5.66, 46.82], [5.2, 4.04, 45.8], [2.4, 4.04, 45.8], [3.8, 5.66, 44.78], [3.8, 2.41, 44.77], [1.0, 7.4, 44.17], [3.8, 4.04, 42.07], [1.0, 5.78, 41.47], [1.0, 2.3, 41.47], [5.2, 7.4, 40.45], [2.4, 7.4, 40.45], [3.8, 2.3, 39.43], [3.8, 5.78, 39.42], [1.0, 4.04, 38.82], [3.8, 7.4, 36.72], [1.0, 2.41, 36.12], [1.0, 5.66, 36.11], [5.2, 4.04, 35.09], [2.4, 4.04, 35.09], [3.8, 5.66, 34.07], [3.8, 2.41, 34.07], [1.0, 7.4, 33.47], [3.91, 4.08, 31.34], [0.82, 5.87, 30.72], [1.2, 2.26, 30.81], [5.0, 7.55, 29.78], [2.2, 7.53, 29.77], [4.1, 2.36, 28.64], [3.66, 6.08, 28.62], [1.44, 3.94, 28.25], [3.79, 10.78, 52.59], [1.0, 12.54, 52.25], [1.0, 9.02, 52.25], [5.2, 0.68, 51.19], [2.4, 0.68, 51.19], [3.8, 9.02, 50.12], [3.8, 12.53, 50.12], [1.01, 10.77, 49.53], [3.8, 0.67, 47.42], [1.0, 9.14, 46.82], [1.0, 12.39, 46.82], [5.2, 10.77, 45.8], [2.4, 10.77, 45.8], [3.8, 12.39, 44.78], [3.8, 9.14, 44.77], [1.0, 0.67, 44.17], [3.8, 10.77, 42.07], [1.0, 12.51, 41.47], [1.0, 9.03, 41.47], [5.2, 0.67, 40.45], [2.4, 0.67, 40.45], [3.8, 9.03, 39.43], [3.8, 12.51, 39.42], [1.0, 10.77, 38.82], [3.8, 0.67, 36.72], [1.0, 9.14, 36.12], [1.0, 12.39, 36.11], [5.2, 10.77, 35.09], [2.4, 10.77, 35.09], [3.8, 12.39, 34.07], [3.8, 9.14, 34.07], [1.0, 0.67, 33.47], [3.71, 10.81, 31.38], [1.21, 12.59, 30.69], [0.83, 9.1, 30.92], [5.42, 0.75, 29.64], [2.63, 0.75, 29.67], [3.52, 9.15, 28.73], [3.93, 12.71, 28.42], [0.67, 10.69, 28.25]], "largest_force_eV_per_A": 0.033}, "notes_on_the_results": {"warnings": ["SrNb₂O₆'s bare levels, and so the dipole, are those of its partly filled plane, and may be far from a real surface's. So may the line-up, where the crystals hardly bond."]}, "run_times": ["structure search with the learned potential PET-MAD and D3 (188 atoms): 420 s on 16 vCPUs (AMD EPYC).", "r²SCAN+rVV10 potentials and edges of a bulk crystal in our DFT code, 2 runs (8 to 36 atoms): 9 to 17 s each on 16 vCPUs (AMD EPYC, Intel Xeon).", "HSE06 band edges of a bulk crystal in our DFT code (36 atoms): 12 s on 60 vCPUs (AMD EPYC).", "HSE06 band edges of a bulk crystal in our DFT code (8 atoms): 12 s on 16 vCPUs (AMD EPYC).", "r²SCAN+rVV10 relaxation of a slab in our DFT code, 3 runs (80 to 188 atoms): 118 to 1,209 s each on 16 vCPUs (AMD EPYC, Intel Xeon).", "r²SCAN+rVV10 single point of a slab in our DFT code, 3 runs (80 to 188 atoms): 60 to 340 s each on 16 vCPUs (AMD EPYC, Intel Xeon)."]}